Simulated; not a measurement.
{"reaction": "Ti(CH3O)2Cl2 + CH3OH → Ti(CH3O)3Cl + HCl", "what": "Protolysis in the gas: the CH3O of CH3OH takes the place of Cl on Ti, and that leaves with its H.", "about": "One reaction of two uncharged molecules in the gas. The first is a precursor for atomic layer or chemical vapour deposition, a fragment of one or the product of its earlier exchanges, and the other a co-reactant, etchant, by-product or radical that it may meet. Such reactions run where doses overlap, and are only analogues of those on a surface. The reaction was listed by rule, so the same pair may react faster in another way, and its molecules may never have been made. Each is taken as a monomer, though some, such as BH3 and many of Al's, dimerise. Formulas show which atoms are joined, and no multiple bonds.", "method": {"program": "PySCF 2.15.1, in Gaussian basis sets with density fitting. Elements beyond Kr have scalar-relativistic core potentials, and lighter ones no relativity.", "search": "The learned potential OrbMol-v2 searched each molecule's shapes, conformers and spins. It sought the path from random guesses with the bonds half made, and by drawing the free molecules together, and followed each saddle down on both sides. Isomers of one complex are taken to interconvert freely.", "structures": "The lowest few forms of each molecule and the lowest path's saddles were relaxed in ωB97X-D3(BJ), in def2-TZVP with def2-SVP on C and H. So were that path's intermediates, and the reactants' complex and the deepest one where the potential binds them by over 34 kJ/mol, in one whole spin. That functional also gave the harmonic vibrations (by finite differences), the dipoles, the Mayer bond orders and the Hirshfeld charges, whose free atoms are spherical, spin-restricted Hartree–Fock ones.", "energies": "Single points on those structures in def2-TZVPD, with no counterpoise correction. ωB97M-V is the main method, and each molecule has the spin that is lowest in it. Open shells are unrestricted, and so is a singlet saddle, pair's complex or molecule with a partly filled d shell, where ωB97X-D3(BJ) finds that lower. Those states were tested for stability only in that functional, from which the others start. The d⁰ molecules of Cr, Ru and Os were tested too, unless a doubt says otherwise, but are taken as open shells only where all four functionals prefer that by 8 kJ/mol or more, since exact exchange favours it. Other singlet molecules are restricted and untested. r²SCAN has no exact exchange, and usually puts barriers too low. Spin–orbit coupling is left out, but for the levels of free O, OH and halogen atoms, which are from separate first-order PBE0 runs in our DFT code.", "CCSD(T)": "On restricted Hartree–Fock orbitals with a frozen core, in def2-TZVPP, plus MP2's change on going to def2-QZVPP. It isn't extrapolated to a complete basis. Transition metals' outer s and p shells, and the d shells of Ga to Br and In to I, are correlated in these valence bases with no counterpoise correction, which overbinds their saddles and complexes (by up to 26 kJ/mol, or 39%, in a few tests in MP2).", "thermal_terms": "Ideal gases at 1 bar, of rigid rotors with unscaled harmonic vibrations, each in one conformer. The entropy of modes under about 100 cm⁻¹ is damped by Grimme's formula. All the methods share these terms.", "rates": "Transition-state theory from the free reactants over each saddle, with Eckart's tunnelling. That is in series with their meeting, as hard spheres 5 Å across, and with the products' parting, by detailed balance with such a meeting (or for a single product, with its falling apart at kT/h). They're forward rates, in the limit of high pressure, with any complex in a steady state. An error of 10 kJ/mol changes one eightfold at 300 °C. The shared entropies' error can be tenfold too, and isn't in the spread."}, "known_errors": ["Against measurements on small molecules, ωB97M-V missed three of our five marks. Its reaction enthalpies are off by 7 kJ/mol on average (8%) in 27 cases with no transition metal, which passed, and by 20 (24%) in 14 with one, which missed. Its 16 rates of abstraction are off threefold on average, which passed. Its 12 other rates are off twentyfold, and their changes between like cases by 106%, which missed. The worst are its only two of transition metals: Ti(NMe2)4 with NH3 is ten million times too slow, for no known reason, and Fe(CO)4 with H2, which changes spin, 20,000 times too fast. Its 20 activation energies are off by 7 kJ/mol (42%), which missed. In that order CCSD(T), which lacks that Ti case, is off by 6%, 16%, elevenfold, eightfold and 21%. Four more cases have no calculated rate. Nearly all the rates are of silanes and germanes, and none is of Mo, W, Ru, Rh or Ir, nor of an exchange between centres, a silylation, an addition to an oxo or a transfer of O.", "In 47 random cases with a rate, most of them small, a separate search from other random starts gave one over ten times higher in 1 (2%), by 300,000 times, and over ten times lower in 2.", "DFT refines only the potential's lowest saddle for a stage, unless that fails. "], "molecules": {"Ti(CH3O)2Cl2": {"spin": "singlet", "reacting_bonds": ["Ti–Cl 2.21 Å, order 1.03"], "dipole_D": 4.6, "symmetry_number": 1}, "CH3OH": {"spin": "singlet", "reacting_bonds": ["H–O 0.96 Å, order 0.98"], "dipole_D": 1.78, "symmetry_number": 1}, "Ti(CH3O)3Cl": {"spin": "singlet", "reacting_bonds": ["Ti–O 1.77 Å, order 1.04"], "dipole_D": 4.28, "symmetry_number": 3}, "HCl": {"spin": "singlet", "reacting_bonds": ["H–Cl 1.28 Å, order 0.99"], "dipole_D": 1.26, "symmetry_number": 1}}, "reaction_enthalpy_at_298_K_kJ_mol": {"ωB97M-V": 12.9, "PW6B95-D3(BJ)": 17.0, "PBE0-D3(BJ)": 17.6, "r²SCAN-D4": 14.6, "CCSD(T)": 12.5, "range": "5.1 kJ/mol, 34% of their mean size", "signs": "agree"}, "of_which_zero_point_kJ_mol": -10.9, "reaction_entropy_at_298_K_J_mol_K": -21.8, "ωB97M-V_reaction_free_energy_at_1_bar_kJ_mol": {"100 °C": 21.6, "200 °C": 24.3, "300 °C": 27.1, "400 °C": 29.8}, "paths": [{"whole_spin": "singlet", "tries": 184, "path": "The lowest found. A lower one may exist.", "stages": [{"saddle_between": "the reactants' complex and the products' complex, by descents on the potential, whose saddle is like this one", "imaginary_mode_cm-1": "547i", "enthalpy_over_the_free_reactants_at_298_K_kJ_mol": {"ωB97M-V": 8.2, "PW6B95-D3(BJ)": 12.2, "PBE0-D3(BJ)": 3.9, "r²SCAN-D4": -3.2, "CCSD(T)": 7.1, "range": "15.4 kJ/mol, of values near zero", "signs": "differ"}, "of_which_zero_point_kJ_mol": -8.5, "entropy_at_298_K_J_mol_K": -167.2, "parting": ["Ti–Cl 3.12 Å, order 0.26", "H–O 1.22 Å, order 0.40"], "forming": ["Ti–O 1.92 Å, order 0.65", "H–Cl 1.53 Å, order 0.56"], "charge_on_the_first_reactants_atoms_e": -0.08, "structure_Å": "Ti 0.00 0.00 0.00; C -1.07 -2.67 -1.05; H -0.77 -3.45 -0.33; H -0.87 -3.03 -2.07; H -2.14 -2.44 -0.93; O -0.32 -1.50 -0.82; C -0.92 -0.54 2.86; H -2.01 -0.50 2.66; H -0.62 -1.57 3.08; H -0.68 0.11 3.72; O -0.23 -0.07 1.72; Cl 2.10 0.62 -0.36; Cl -3.12 0.03 0.09; C -0.82 2.85 -0.46; H 0.24 3.11 -0.52; H -1.38 3.44 -1.20; H -1.21 3.07 0.55; O -0.99 1.46 -0.76; H -2.08 1.00 -0.49"}], "lowest_complexes_found": [{"what": "the reactants' complex", "enthalpy_over_the_free_reactants_at_298_K_kJ_mol": {"ωB97M-V": -51.6, "PW6B95-D3(BJ)": -46.5, "PBE0-D3(BJ)": -45.3, "r²SCAN-D4": -50.9, "range": "6.3 kJ/mol, 13% of their mean size", "signs": "agree"}, "entropy_at_298_K_J_mol_K": -170.8, "parting": ["Ti–Cl 2.29 Å, order 0.89", "H–O 0.97 Å, order 0.93"], "forming": ["Ti–O 2.22 Å, order 0.34", "H–Cl 2.54 Å, order 0.03"], "charge_on_the_first_reactants_atoms_e": -0.2}]}], "rates": {"°C": [100, 200, 300, 400], "log10_rate_constant_cm3_per_molecule_and_s": {"ωB97M-V": [-16.4, -16.0, -15.7, -15.5], "PW6B95-D3(BJ)": [-16.9, -16.4, -16.1, -15.8], "PBE0-D3(BJ)": [-15.8, -15.5, -15.3, -15.2], "r²SCAN-D4": [-14.8, -14.7, -14.7, -14.6], "CCSD(T)": [-16.2, -15.9, -15.6, -15.4], "range": [2.1, 1.7, 1.4, 1.2]}, "ωB97M-V_log10_chance_per_collision": [-7.0, -6.7, -6.4, -6.2], "ωB97M-V_limited_at_300_°C_by": "a saddle", "ωB97M-V_tunnelling_factor_at_the_highest_saddle": [1.0, 1.0, 1.0, 1.0]}, "run_times": ["search over shapes, conformers and spins, with the learned potential OrbMol-v2, 4 runs (2 to 17 atoms): 10 to 55 s each on 4 vCPUs (AMD EPYC, Intel Xeon).", "ωB97X-D3(BJ) relaxations and vibrations, and single points in four functionals, in PySCF, 2 runs (13 to 17 atoms): 691 to 1,254 s each on 8 vCPUs (AMD EPYC, Intel Xeon).", "ωB97X-D3(BJ) relaxations and vibrations, and single points in four functionals, in PySCF, 2 runs (2 to 6 atoms): 8 to 31 s each on 4 vCPUs (AMD EPYC).", "search for a reaction's path, with the learned potential OrbMol-v2, 2 runs (19 atoms): 632 to 793 s each on 16 vCPUs (AMD EPYC).", "ωB97X-D3(BJ) saddle search and vibrations, and single points in four functionals, in PySCF (19 atoms): 1,731 s on 16 vCPUs (AMD EPYC).", "ωB97X-D3(BJ) relaxation of a complex, its vibrations, and single points in four functionals, in PySCF (19 atoms): 1,499 s on 16 vCPUs (AMD EPYC).", "CCSD(T) in a triple-zeta basis, and MP2 in that and a quadruple-zeta one, in PySCF, 2 runs (17 to 19 atoms): 5,191 to 6,891 s each on 32 vCPUs (AMD EPYC, Intel Xeon).", "CCSD(T) in a triple-zeta basis, and MP2 in that and a quadruple-zeta one, in PySCF (13 atoms): 2,996 s on 16 vCPUs (AMD EPYC).", "CCSD(T) in a triple-zeta basis, and MP2 in that and a quadruple-zeta one, in PySCF, 2 runs (2 to 6 atoms): 4 to 21 s each on 4 vCPUs (AMD EPYC)."]}